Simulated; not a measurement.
{"property": "segregation of a dopant, solute or vacancy to a planar fault", "host": "InAs", "host_structure": "zinc-blende", "fault": "intrinsic stacking fault on (1 1 1)", "guest": "O on a site of As, at a charge of +1", "series": ["Guests on sites of As at the intrinsic stacking fault on (1 1 1) in zinc-blende InAs"], "definition": "A segregation energy is that of the cell with the guest at a site, less that with it at the reference, 13.7 Å from the fault's middle. A negative one means that the fault binds the guest. The cell has a uniform background of opposite charge, and no free carriers. The record is for this charge alone, which needn't be the stable one. The fault is polar: in r²SCAN an electron's potential energy steps by +0.029 eV across it, as the height rises towards the cation face. So a positive guest lies 0.029 eV higher anywhere below the fault, until free carriers screen the step. Its energies are shifted to count from the crystal on the other side, with the repeated cell's own field taken out. Every method takes r²SCAN's step, so they agree more than they otherwise would. ", "method": "r²SCAN in VASP 6.6.1, with plane waves and PAW, in a fixed periodic cell of 192 sites, in which the faults lie 28 Å apart and the guest 15.0 Å from its images. The learned potential PET-MAD, which knows no charge, relaxed 20 starts, with the guest or its neighbours pushed off each site. r²SCAN relaxed every atom, from each ideal site and from a form off it, shaken and without symmetry. It took the PAW files As, In and O, and our own optimiser moved the atoms. Any Bader charges are critic2's, on VASP's grid, and any moments are within the PAW spheres. The plane waves had a cutoff of 500 eV, with Gaussian smearing of 0.01 eV, and energies are taken to zero width. The k-mesh was 2×2×1, shifted off Γ. Each final structure was run with and without spin, unless it had closed shells and a gap of over 0.4 eV, and the lower state kept. HSE06 and PBEsol repeated the main sites as single points on r²SCAN's structures, at 500 and 500 eV. The structures were scaled by 0.999 for PBEsol, which brings the pure host to that functional's own volume. HSE06 began from r²SCAN's spin, at the one k-point (¼, ¼, ¼) and with a coarser grid for the orbitals, and its energies add r²SCAN's change from those to its own mesh and grid. There is no spin–orbit coupling, and no vibration or temperature. Neighbours are listed out to 3.24 Å, or to 1.22 times the nearest one's distance if that is more. The clean fault's and the perfect crystal's values are from smaller cells, with their own meshes and cutoffs. VASP's warning BRMIX is harmless where it comes from starting a charged cell with neutral atoms' densities.", "known_errors": "No segregation energy has been checked against a measurement. Wider or longer cells moved ten guests' energies by 0.003 eV (3%) on average, and at most by 0.019. A search with about three times the starts, and harder shakes, changed one of 32 cases drawn at random by over 0.01 eV: an interstitial H, by 0.08. None of those guests had a lone pair. Any checks and tests that are quoted were made in another program, our DFT code, on like cells. On 33 cases in semiconductors, the two programs' segregation energies differed on average by 0.005 eV (2%) in r²SCAN and 0.004 (2%) in HSE06, and at most by 0.04 of 1.5 eV.", "segregation_energy_on_the_site_nearest_the_fault's_middle_eV": {"r2SCAN": -0.001, "HSE06": -0.011, "PBEsol": -0.005}, "agreement": "A method is within 0.01 of zero, so the sign is unsure. They span 0.01, or 176% of their mean size.", "lowest_site_near_the_fault": {"height_ang": 3.11, "segregation_energy_eV": {"r2SCAN": -0.013, "HSE06": -0.025, "PBEsol": -0.018}}, "sites": [{"height_ang": -0.44, "segregation_energy_eV": {"r2SCAN": -0.001, "HSE06": -0.011, "PBEsol": -0.005}, "r2SCAN": {"without_the_guest": {"stacking": "hexagonal", "neighbours_ang": "3 In at 2.656, 1 In at 2.663"}, "neighbours_ang": "4 In at 2.367", "move_off_the_site_ang": 0.01, "bader_charge_e": -1.1, "gap_on_a_mesh_that_misses_the_band_edges_eV": 0.7}}, {"height_ang": 3.11, "segregation_energy_eV": {"r2SCAN": -0.013, "HSE06": -0.025, "PBEsol": -0.018}, "r2SCAN": {"without_the_guest": {"stacking": "hexagonal", "neighbours_ang": "3 In at 2.654, 1 In at 2.662"}, "neighbours_ang": "1 In at 2.362, 3 In at 2.369", "move_off_the_site_ang": 0.01, "bader_charge_e": -1.1, "gap_on_a_mesh_that_misses_the_band_edges_eV": 0.71}}, {"height_ang": -3.99, "segregation_energy_eV": {"r2SCAN": 0.032}, "r2SCAN": {"without_the_guest": {"stacking": "cubic", "neighbours_ang": "4 In at 2.656"}, "neighbours_ang": "4 In at 2.367", "move_off_the_site_ang": 0.02, "bader_charge_e": -1.1, "gap_on_a_mesh_that_misses_the_band_edges_eV": 0.66}}, {"height_ang": -11.07, "segregation_energy_eV": {"r2SCAN": 0.029}, "r2SCAN": {"without_the_guest": {"stacking": "cubic", "neighbours_ang": "4 In at 2.654"}, "neighbours_ang": "4 In at 2.368", "move_off_the_site_ang": 0.01, "bader_charge_e": -1.1, "gap_on_a_mesh_that_misses_the_band_edges_eV": 0.64}}, {"height_ang": 13.72, "role": "the reference", "stands_at_eV": 0.0, "r2SCAN": {"without_the_guest": {"stacking": "cubic", "neighbours_ang": "4 In at 2.654"}, "neighbours_ang": "1 In at 2.360, 3 In at 2.368", "move_off_the_site_ang": 0.01, "bader_charge_e": -1.1, "gap_on_a_mesh_that_misses_the_band_edges_eV": 0.64}}], "clean_fault_r2SCAN": {"energy_mJ_per_m2": 27.8, "expansion_along_the_normal_ang": 0.015, "volume_for_each_site_ang3": 28.82}, "perfect_crystal_r2SCAN": {"space_group": "F-43m (216)", "unstrained_cell_to_which_the_indices_refer": {"a_ang": 6.131, "b_ang": 6.131, "c_ang": 6.131, "alpha": 90.0, "beta": 90.0, "gamma": 90.0}, "bulk_modulus_at_fixed_shape_and_sites_GPa": 59, "unstrained_gap_on_its_own_denser_mesh_eV": 0.04}, "structures_r2SCAN": {"about": "The atoms are those nearest the guest, in Å from it, with z along the fault's normal.", "cell_ang": [[13.006, -7.509, 0.0], [0.0, 15.018, 0.0], [0.0, 0.0, 28.333]], "at_a_height_of_-0.44_ang": ["O 0.000 0.000 0.000", "In -0.001 0.004 -2.365", "In 1.933 1.120 0.784", "In -1.935 1.119 0.783", "In -0.002 -2.235 0.785", "As -0.001 -2.449 -3.441", "As -0.002 -2.421 3.462", "As 2.123 1.231 -3.440", "As 2.099 1.218 3.460", "As -2.125 1.231 -3.441", "As -2.102 1.218 3.460", "As 4.229 -0.019 -0.015", "As -2.137 -3.650 -0.016", "As 2.134 -3.651 -0.016", "As -4.231 -0.019 -0.015", "As 2.095 3.678 -0.015", "As -2.097 3.677 -0.015", "In -0.001 0.006 4.517"], "at_the_reference": ["O 0.000 0.000 0.000", "In -0.001 0.003 -2.360", "In 1.933 -1.115 0.787", "In -1.936 -1.114 0.787", "In -0.002 2.235 0.786", "As 2.095 -1.209 3.454", "As -0.003 -2.445 -3.436", "As 2.118 1.229 -3.435", "As -2.123 1.228 -3.435", "As -2.106 -1.209 3.453", "As -0.005 2.428 3.453", "As 4.231 0.017 -0.006", "As 2.102 -3.672 -0.007", "As -2.109 -3.670 -0.007", "As 2.125 3.663 -0.006", "As -4.237 0.016 -0.006", "As -2.131 3.663 -0.006"]}, "run_times": ["r²SCAN relaxation of the perfect crystal, in VASP (2 atoms): 139 s on 16 vCPUs (AMD EPYC).", "r²SCAN relaxation of a fault, with single points of it and of the perfect crystal, in VASP, 2 runs (16 to 28 atoms): 176 to 426 s each on 32 vCPUs (AMD EPYC).", "a search of a guest's sites and forms on the learned potential PET-MAD (192 atoms): 80 s on 16 vCPUs (AMD EPYC).", "r²SCAN runs of the wide cell without a guest, in VASP, 2 runs (192 atoms): 864 to 2,440 s each on 32 vCPUs (AMD EPYC).", "r²SCAN relaxation and single point of a guest at one site, in VASP, 10 runs (192 atoms): 8,209 to 15,807 s each on 32 vCPUs (AMD EPYC).", "HSE06 single points on r²SCAN's structures, in VASP, 3 runs (192 atoms): 5,528 to 6,613 s each on 32 vCPUs (AMD EPYC).", "PBEsol search for the perfect crystal's volume, in VASP (2 atoms): 15 s on 16 vCPUs (AMD EPYC).", "PBEsol single points on r²SCAN's structures, in VASP, 3 runs (192 atoms): 744 to 972 s each on 32 vCPUs (AMD EPYC, Intel Xeon)."]}